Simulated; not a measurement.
{"material": "P6/mmm TiB₂(10-12) on Pmn2₁ AgCd₂GaS₄(100)", "family": "metals on semiconductors and insulators", "design": {"substrate": "AgCd2GaS4", "film": "TiB2", "fit": 1}, "method": "One abrupt interface between two stoichiometric slabs in vacuum, at 0 K, with the film strained to the substrate. Indices are on the axes of each space group's standard setting. Each crystal was relaxed beforehand in r²SCAN+rVV10 in VASP. The learned potential PET-MAD ranked its faces and endings, and with D3 chose the arrangement, and but for magnetic metals and some other magnets set the film's thinning and inner displacements and each slab's far face, which DFT holds as they are. r²SCAN+rVV10 in our DFT code (PAW, 480 eV, dipole correction) relaxed up to 6 Å on each side of the interface, and the same atoms of each slab alone, for up to three pairs of endings. The values are those of the pair with the highest work of separation less the cost of its two cuts, which is the potential's less what the bare slabs gain in DFT. Band edges are those of the unstrained bulk crystals in HSE06, plus any spin–orbit shift from r²SCAN in VASP, lined up by the atoms' potentials in each slab's middle, and followed to the interface along any field there.", "check_against_measurements": {"summary": "The barriers were compared with published measurements on 249 pairs, whatever face was measured and with a pair's two barriers related by its measured gap, and were 0.45 eV off for electrons and 0.53 for holes (root mean square), with the largest misses on wide gaps. Their differences between two substrates under one metal beat predicting none, though for electrons only narrowly without the gaps of over 5 eV, but those between two metals on one substrate didn't: they were 0.44 eV off against 0.38, though 70% of those measured at 0.2 eV or more had the right sign. The works were compared with those of 62 pairs, mostly from liquid drops on ceramics or glass and then raised by 28% (the median by which the solid metals' calculated surface energies exceed their liquids' measured surface tensions), and were 0.76 J/m² too high on average, most of all on nitrides, SiC and diamond, and their differences were worse than predicting none (1.04 against 0.54 J/m²). The dipole is unchecked. Where two metals' barriers were calculated to differ by 0.65 eV or more, the measured difference was typically a third of that, so a ranking of metals is the calculation's, and may not hold in real contacts. The 25 electron barriers that were calculated at 0.6 eV or less, with 1.5 eV or more for holes, were 0.5 eV too low on average. About a fifth of the library was added after this comparison: most of its magnets, ordered alloys and semimetals, every crystal of over 24 atoms, and those with Pr, Nd or a noble gas. Eleven electron barriers with those metals, seven of them Cr's, were then 0.77 eV off, or 0.43 without Cr on BN, which was 2.2 eV too low. Three more were stopped unfinished.", "properties": {"electron barrier": {"bar": "missed, with an error in a change of substrate of 0.63 eV, against a bar of 0.40 and 1.31 for predicting no change", "least_change_taken_as_resolved": "0.65 eV"}, "hole barrier": {"bar": "missed, with an error in a change of substrate of 0.80 eV, against a bar of 0.40 and 1.71 for predicting no change", "least_change_taken_as_resolved": "0.8 eV"}}, "failed": {"a barrier's change between two metals on one substrate": "an error of 0.44 eV, against a bar of 0.40 and 0.38 for predicting no change", "work of separation": "an error in a change of 1.04 J/m², against a bar of 0.45 and 0.54 for predicting no change"}}, "known_limit": "Against measurements of liquid metals on crystals with a gap, this method's works of separation did worse than predicting no change. They are those of ideal, clean faces, and can be many times the measured ones, above all on diamond, SiC and nitrides.", "warnings": ["Nothing tests how far the two crystals would react in time, or whether this interface could be grown. Other faces, endings or oxygen contents can give very different values."], "caution": "Some of these results are doubtful; see the notes after them.", "substrate": {"formula": "AgCd2GaS4", "space_group": "Pmn2_1", "lattice_lengths_A": [8.135, 6.902, 6.609], "face": "(100)", "cells_in_the_ending": 1, "outer_planes_before_relaxing": "AgGaS₂, Cd₂S₂ at 2.0 Å", "on_the_relaxed_bare_face": "each element's outermost atom lies at a depth of 0.0 Å for S, 0.7 Å for Ag, 0.7 Å for Ga and 2.1 Å for Cd", "hse06_gap_eV": 2.23, "r2scan_rvv10_gap_without_spin_orbit_coupling_eV": 1.56, "spin_orbit_coupling_included": true, "bare_ionisation_energy_eV": 6.6, "bare_electron_affinity_eV": 4.37}, "film": {"formula": "TiB2", "space_group": "P6/mmm", "lattice_lengths_A": [3.026, 3.026, 3.219], "face": "(10-12)", "cells_in_the_ending": 1, "outer_planes_before_relaxing": "Ti, B at 0.5 Å, B at 0.9 Å, Ti at 1.4 Å", "on_the_relaxed_bare_face": "each element's outermost atom lies at a depth of 0.0 Å for Ti and 0.4 Å for B", "note": "The lattice lengths are the unstrained crystal's, and the bare levels the strained film's.", "bare_work_function_eV": 3.43}, "fit": "5 cells of TiB₂(10-12) on 2 of AgCd₂GaS₄(100), with [4-2-2-3] along [010], in 91.2 Å² and 216 atoms; the film is strained by +0.8% and −2.8% in the plane and +0.3% along its normal", "values": {"electron_barrier_eV": 0.29, "hole_barrier_eV": 1.93, "work_of_separation_J_per_m2": 2.37, "shortest_distance_across_A": 1.86, "interface_dipole_eV": -1.24}, "standard_errors": {"electron_barrier_eV": 0.2, "hole_barrier_eV": 0.2, "interface_dipole_eV": 0.2}, "definitions": {"electron_barrier_eV": "The substrate's conduction edge less the Fermi level.", "hole_barrier_eV": "The Fermi level less the substrate's valence edge.", "work_of_separation_J_per_m2": "The energy to part the interface into two relaxed slabs, with the film still strained.", "shortest_distance_across_A": "The shortest distance between an atom of the substrate and one of the film.", "interface_dipole_eV": "How far joining raises the film's levels against the substrate's, from where a common vacuum level puts them.", "standard_errors": "Rough allowances for tied endings, a field in a slab, charge in r²SCAN's bands or a semimetal's gap on the k-mesh. They aren't statistical, and leave out the method's own error."}, "search": ["the learned potential PET-MAD, with D3's dispersion, relaxed 128 placings of 4 pairs of endings, and has a work of separation of 2.54 J/m² for this one", "AgCd₂GaS₄ ends, before relaxing and in one cell of its face, in AgGaS₂, Cd₂S₂ at 2.0 Å", "TiB₂ ends, before relaxing and in one cell of its face, in Ti, B at 0.5 Å, B at 0.9 Å, Ti at 1.4 Å"], "other_endings": ["in the same DFT with AgCd₂GaS₄ ending in Cd₂S₂, AgGaS₂ at 2.2 Å, which ranks 0.13 J/m² behind: electron barrier 0.34 eV, hole barrier 1.88 eV, dipole −1.26 eV and work of separation 2.24 J/m², with a bare ionisation energy of 6.57 eV for AgCd₂GaS₄ and B–S nearest across (its joined cell's furthest atom, of Cd, moved 2.01 Å; less sure, for a rearranged joined cell)", "in the same DFT with TiB₂ ending in B, B at 0.5 Å, Ti at 0.9 Å, B at 1.4 Å, which ranks 0.99 J/m² behind: electron barrier 0.21 eV, hole barrier 2.01 eV, dipole +0.54 eV and work of separation 1.37 J/m², with a bare work function of 5.13 eV for TiB₂ and B–S nearest across (its joined cell's furthest atom, of S, moved 1.39 Å; less sure, for charge in r²SCAN's own bands, a rearranged joined cell and the start of a reaction or of mixing)"], "bonding": "shortest distance across 1.86 Å (B–S, the film's atom first); contacts within 1.17 times their covalent radii and 0.7 Å of both atoms' shortest: B–S 1.1 per nm² at 1.86 Å, B–Ga 2.2 per nm² at 2.12–2.31 Å, B–Ag 1.1 per nm² at 2.27 Å, Ti–S 11.0 per nm² at 2.29–2.70 Å, Ti–Ga 3.3 per nm² at 2.64–2.67 Å, Ti–Ag 3.3 per nm² at 2.83–2.98 Å", "structure": {"cell_A": [[0.0, 6.902, 0.0], [-13.218, 0.0, 0.0], [0.0, 0.0, 48.0]], "symbols": "S Cd Cd S Ag Ga S S S Cd Cd S Ag Ga S S S Cd Cd S Ag Ga S S S Cd Cd S Ag Ga S S S Cd Cd S Ag Ga S S S Cd Cd S Ag Ga S S S Cd Cd S Ag Ga S S S Cd Cd S Ag Ga S S S Cd Cd S Ag Ga S S S Cd Cd S Ag Ga S S S Cd Cd S Ag Ga S S S Cd Cd S Ag Ga S S B B Ti B B Ti B B Ti B B Ti B B Ti B B Ti B B Ti B B Ti B B Ti B B Ti B B Ti B B Ti B B Ti B B Ti B B Ti B B Ti B B Ti B B Ti B B Ti B B Ti B B Ti B B Ti B B Ti B B Ti B B Ti B B Ti B B Ti B B Ti B B Ti B B Ti B B Ti B B Ti B B Ti B B Ti B B Ti B B Ti B B Ti B B Ti B B Ti B B Ti", "substrate_atoms": 96, "positions_from_the_learned_potential_A": [[-3.92, 4.9, 6.71], [-3.07, 2.83, 7.63], [-6.15, 4.5, 7.56], [-0.67, 2.27, 7.26], [-3.38, 5.63, 9.05], [-6.56, 1.25, 9.15], [-0.77, 6.01, 9.16], [-4.27, 1.21, 9.14], [-0.72, 2.26, 11.06], [-6.58, 4.69, 11.16], [-3.26, 2.22, 11.22], [-4.03, 4.65, 11.32], [-6.6, 1.11, 13.22], [-3.29, 5.69, 13.22], [-4.07, 0.93, 13.22], [-1.02, 5.68, 13.22], [-4.04, 4.67, 15.12], [-3.27, 2.24, 15.23], [-6.58, 4.66, 15.28], [-0.74, 2.24, 15.39], [-3.3, 5.79, 17.29], [-6.6, 1.21, 17.29], [-0.76, 5.97, 17.29], [-4.32, 1.23, 17.29], [-0.74, 2.24, 19.19], [-6.58, 4.66, 19.3], [-3.27, 2.24, 19.35], [-4.04, 4.67, 19.46], [-6.6, 1.11, 21.36], [-3.29, 5.69, 21.36], [-4.07, 0.93, 21.36], [-1.02, 5.68, 21.36], [-4.04, 4.67, 23.25], [-3.27, 2.24, 23.37], [-6.58, 4.66, 23.41], [-0.74, 2.24, 23.53], [-3.14, 5.91, 25.26], [-6.67, 1.18, 25.39], [-0.65, 6.01, 25.43], [-4.38, 1.2, 25.37], [-0.59, 2.34, 27.35], [-6.61, 4.83, 27.43], [-3.11, 2.33, 27.23], [-4.02, 4.66, 27.3], [-6.56, 0.47, 28.72], [-3.48, 5.33, 29.35], [-4.07, 1.03, 29.14], [-1.24, 6.29, 29.02], [-10.53, 4.9, 6.71], [-9.68, 2.83, 7.63], [-12.76, 4.5, 7.56], [-7.28, 2.27, 7.26], [-9.98, 5.63, 9.05], [-13.17, 1.25, 9.15], [-7.38, 6.01, 9.16], [-10.88, 1.21, 9.14], [-7.33, 2.26, 11.06], [-13.18, 4.69, 11.16], [-9.87, 2.22, 11.22], [-10.64, 4.65, 11.32], [-13.21, 1.11, 13.22], [-9.9, 5.69, 13.22], [-10.68, 0.93, 13.22], [-7.63, 5.68, 13.22], [-10.65, 4.67, 15.12], [-9.88, 2.24, 15.23], [-13.19, 4.66, 15.28], [-7.35, 2.24, 15.39], [-9.91, 5.79, 17.29], [-13.21, 1.21, 17.29], [-7.37, 5.97, 17.29], [-10.93, 1.23, 17.29], [-7.35, 2.24, 19.19], [-13.19, 4.66, 19.3], [-9.88, 2.24, 19.35], [-10.65, 4.67, 19.46], [-13.21, 1.11, 21.36], [-9.9, 5.69, 21.36], [-10.68, 0.93, 21.36], [-7.63, 5.68, 21.36], [-10.65, 4.67, 23.25], [-9.88, 2.24, 23.37], [-13.19, 4.66, 23.41], [-7.35, 2.24, 23.53], [-10.05, 5.56, 25.89], [-13.15, 1.27, 25.43], [-7.52, 5.96, 25.36], [-10.86, 1.11, 25.46], [-7.42, 2.31, 27.24], [-13.09, 4.76, 27.47], [-9.91, 2.54, 27.21], [-10.74, 4.56, 28.32], [-12.85, 1.65, 29.72], [-7.66, 5.44, 29.86], [-9.83, 6.86, 30.28], [-5.94, 3.67, 29.99], [-1.93, 2.1, 41.29], [-3.6, 2.1, 41.0], [-2.62, 4.08, 40.58], [-1.6, 6.23, 40.17], [-3.25, 6.25, 39.73], [-4.91, 2.78, 39.18], [-1.24, 3.54, 38.75], [-2.9, 3.55, 38.29], [-1.89, 5.64, 37.84], [-3.53, 2.21, 37.37], [-5.18, 2.23, 36.92], [-4.17, 4.33, 36.47], [-0.53, 5.04, 36.01], [-2.17, 5.06, 35.56], [-3.82, 1.63, 35.09], [-2.81, 3.73, 34.65], [-4.46, 3.75, 34.18], [-3.46, 5.84, 33.72], [-2.44, 1.02, 33.26], [-1.43, 6.57, 32.81], [-3.06, 3.16, 32.4], [-2.08, 5.18, 31.92], [-3.71, 5.27, 31.43], [-2.7, 0.38, 31.02], [-12.51, 0.72, 41.29], [-0.95, 0.72, 41.0], [-13.19, 2.7, 40.58], [-12.18, 4.85, 40.17], [-0.61, 4.87, 39.73], [-2.27, 1.4, 39.18], [-11.82, 2.16, 38.75], [-0.25, 2.17, 38.29], [-12.47, 4.26, 37.84], [-0.89, 0.83, 37.37], [-2.54, 0.85, 36.92], [-1.53, 2.95, 36.47], [-11.1, 3.66, 36.01], [-12.75, 3.68, 35.56], [-1.17, 0.25, 35.1], [-0.16, 2.35, 34.64], [-1.82, 2.36, 34.21], [-0.79, 4.47, 33.76], [-13.01, 6.55, 33.26], [-12.01, 5.2, 32.77], [-0.45, 1.8, 32.4], [-12.67, 3.85, 31.79], [-1.11, 3.85, 31.54], [-0.15, 5.89, 31.05], [-9.86, 6.24, 41.29], [-11.53, 6.24, 41.0], [-10.55, 1.32, 40.58], [-9.53, 3.47, 40.17], [-11.18, 3.49, 39.73], [-12.84, 0.02, 39.18], [-9.17, 0.78, 38.75], [-10.83, 0.79, 38.29], [-9.82, 2.88, 37.84], [-11.46, 6.35, 37.37], [-13.11, 6.37, 36.92], [-12.11, 1.57, 36.47], [-8.46, 2.28, 36.01], [-10.11, 2.3, 35.55], [-11.74, 5.77, 35.08], [-10.74, 0.97, 34.63], [-12.39, 0.99, 34.2], [-11.39, 3.09, 33.72], [-10.38, 5.17, 33.24], [-9.39, 3.8, 32.8], [-11.05, 0.42, 32.36], [-10.05, 2.49, 31.8], [-11.69, 2.51, 31.46], [-10.58, 4.55, 30.93], [-7.22, 4.86, 41.29], [-8.89, 4.86, 41.0], [-7.91, 6.84, 40.58], [-6.89, 2.09, 40.17], [-8.54, 2.11, 39.73], [-10.2, 5.54, 39.18], [-6.53, 6.3, 38.75], [-8.18, 6.31, 38.29], [-7.18, 1.5, 37.84], [-8.82, 4.97, 37.37], [-10.47, 4.99, 36.92], [-9.46, 0.19, 36.47], [-5.82, 0.89, 36.0], [-7.46, 0.92, 35.55], [-9.11, 4.39, 35.09], [-8.1, 6.48, 34.64], [-9.75, 6.51, 34.18], [-8.76, 1.7, 33.73], [-7.73, 3.79, 33.26], [-6.75, 2.4, 32.84], [-8.39, 5.91, 32.36], [-7.38, 1.08, 31.86], [-9.03, 1.16, 31.47], [-7.98, 3.13, 31.09], [-4.58, 3.48, 41.29], [-6.24, 3.48, 41.0], [-5.26, 5.46, 40.58], [-4.25, 0.71, 40.17], [-5.89, 0.73, 39.73], [-7.55, 4.16, 39.18], [-3.89, 4.92, 38.75], [-5.54, 4.93, 38.29], [-4.54, 0.12, 37.84], [-6.18, 3.59, 37.37], [-7.82, 3.61, 36.92], [-6.82, 5.71, 36.47], [-3.17, 6.42, 36.01], [-4.82, 6.44, 35.55], [-6.46, 3.01, 35.09], [-5.46, 5.1, 34.64], [-7.1, 5.12, 34.18], [-6.1, 0.31, 33.73], [-5.09, 2.41, 33.26], [-4.08, 1.04, 32.8], [-5.74, 4.52, 32.32], [-4.77, 6.56, 31.88], [-6.42, 6.64, 31.42], [-5.35, 1.72, 31.08]], "relaxed_positions_A": [[-3.92, 4.9, 6.71], [-3.07, 2.83, 7.63], [-6.15, 4.5, 7.56], [-0.67, 2.27, 7.26], [-3.38, 5.63, 9.05], [-6.56, 1.25, 9.15], [-0.77, 6.01, 9.16], [-4.27, 1.21, 9.14], [-0.72, 2.26, 11.06], [-6.58, 4.69, 11.16], [-3.26, 2.22, 11.22], [-4.03, 4.65, 11.32], [-6.6, 1.11, 13.22], [-3.29, 5.69, 13.22], [-4.07, 0.93, 13.22], [-1.02, 5.68, 13.22], [-4.04, 4.67, 15.12], [-3.27, 2.24, 15.23], [-6.58, 4.66, 15.28], [-0.74, 2.24, 15.39], [-3.3, 5.79, 17.29], [-6.6, 1.21, 17.29], [-0.76, 5.97, 17.29], [-4.32, 1.23, 17.29], [-0.74, 2.24, 19.19], [-6.58, 4.66, 19.3], [-3.27, 2.24, 19.35], [-4.04, 4.67, 19.46], [-6.6, 1.11, 21.36], [-3.29, 5.69, 21.36], [-4.07, 0.93, 21.36], [-1.02, 5.68, 21.36], [-4.04, 4.67, 23.25], [-3.27, 2.24, 23.37], [-6.58, 4.66, 23.41], [-0.74, 2.24, 23.53], [-3.16, 5.92, 25.28], [-6.67, 1.19, 25.4], [-0.67, 6.01, 25.42], [-4.38, 1.22, 25.38], [-0.6, 2.34, 27.35], [-6.68, 4.87, 27.44], [-3.12, 2.33, 27.28], [-4.06, 4.66, 27.28], [-6.66, 0.49, 28.71], [-3.57, 5.41, 29.33], [-4.12, 0.99, 29.14], [-1.23, 6.35, 29.04], [-10.53, 4.9, 6.71], [-9.68, 2.83, 7.63], [-12.76, 4.5, 7.56], [-7.28, 2.27, 7.26], [-9.98, 5.63, 9.05], [-13.17, 1.25, 9.15], [-7.38, 6.01, 9.16], [-10.88, 1.21, 9.14], [-7.33, 2.26, 11.06], [-13.18, 4.69, 11.16], [-9.87, 2.22, 11.22], [-10.64, 4.65, 11.32], [-13.21, 1.11, 13.22], [-9.9, 5.69, 13.22], [-10.68, 0.93, 13.22], [-7.63, 5.68, 13.22], [-10.65, 4.67, 15.12], [-9.88, 2.24, 15.23], [-13.19, 4.66, 15.28], [-7.35, 2.24, 15.39], [-9.91, 5.79, 17.29], [-13.21, 1.21, 17.29], [-7.37, 5.97, 17.29], [-10.93, 1.23, 17.29], [-7.35, 2.24, 19.19], [-13.19, 4.66, 19.3], [-9.88, 2.24, 19.35], [-10.65, 4.67, 19.46], [-13.21, 1.11, 21.36], [-9.9, 5.69, 21.36], [-10.68, 0.93, 21.36], [-7.63, 5.68, 21.36], [-10.65, 4.67, 23.25], [-9.88, 2.24, 23.37], [-13.19, 4.66, 23.41], [-7.35, 2.24, 23.53], [-10.01, 5.65, 26.02], [-13.16, 1.27, 25.43], [-7.53, 5.99, 25.32], [-10.88, 1.13, 25.46], [-7.46, 2.34, 27.2], [-13.13, 4.78, 27.5], [-9.97, 2.47, 27.32], [-10.75, 4.58, 28.28], [-12.81, 1.55, 29.74], [-7.61, 5.42, 29.91], [-9.81, 6.85, 30.3], [-5.94, 3.61, 29.99], [-1.92, 2.09, 41.33], [-3.59, 2.09, 41.04], [-2.61, 4.06, 40.61], [-1.59, 6.22, 40.21], [-3.24, 6.24, 39.76], [-4.9, 2.77, 39.21], [-1.23, 3.52, 38.78], [-2.89, 3.54, 38.33], [-1.88, 5.62, 37.87], [-3.52, 2.2, 37.41], [-5.17, 2.22, 36.95], [-4.16, 4.31, 36.5], [-0.52, 5.02, 36.04], [-2.17, 5.05, 35.58], [-3.8, 1.61, 35.11], [-2.8, 3.71, 34.67], [-4.45, 3.73, 34.2], [-3.44, 5.82, 33.74], [-2.43, 1.01, 33.27], [-1.43, 6.56, 32.83], [-3.06, 3.14, 32.43], [-2.08, 5.17, 31.93], [-3.71, 5.25, 31.44], [-2.72, 0.35, 31.06], [-12.5, 0.71, 41.33], [-0.94, 0.71, 41.04], [-13.18, 2.68, 40.61], [-12.17, 4.84, 40.21], [-0.6, 4.86, 39.76], [-2.26, 1.39, 39.21], [-11.81, 2.14, 38.78], [-0.24, 2.15, 38.33], [-12.46, 4.24, 37.87], [-0.88, 0.81, 37.41], [-2.53, 0.84, 36.95], [-1.52, 2.93, 36.5], [-11.09, 3.64, 36.04], [-12.74, 3.67, 35.58], [-1.16, 0.24, 35.12], [-0.16, 2.34, 34.67], [-1.81, 2.36, 34.22], [-0.79, 4.46, 33.77], [-13.0, 6.54, 33.27], [-12.0, 5.19, 32.78], [-0.44, 1.79, 32.43], [-12.67, 3.84, 31.82], [-1.11, 3.84, 31.55], [-0.16, 5.87, 31.07], [-9.85, 6.23, 41.33], [-11.52, 6.23, 41.04], [-10.54, 1.3, 40.61], [-9.52, 3.46, 40.21], [-11.17, 3.48, 39.76], [-12.83, 0.01, 39.21], [-9.16, 0.76, 38.78], [-10.82, 0.77, 38.33], [-9.81, 2.86, 37.87], [-11.45, 6.34, 37.41], [-13.1, 6.36, 36.95], [-12.09, 1.55, 36.5], [-8.45, 2.26, 36.04], [-10.1, 2.28, 35.58], [-11.74, 5.76, 35.11], [-10.73, 0.95, 34.66], [-12.38, 0.98, 34.21], [-11.38, 3.07, 33.74], [-10.37, 5.15, 33.27], [-9.38, 3.8, 32.81], [-11.04, 0.41, 32.39], [-10.04, 2.48, 31.84], [-11.68, 2.52, 31.45], [-10.59, 4.54, 30.98], [-7.21, 4.85, 41.33], [-8.87, 4.85, 41.04], [-7.9, 6.83, 40.61], [-6.88, 2.07, 40.21], [-8.53, 2.1, 39.76], [-10.19, 5.53, 39.21], [-6.52, 6.28, 38.78], [-8.17, 6.3, 38.33], [-7.17, 1.48, 37.87], [-8.81, 4.96, 37.41], [-10.46, 4.98, 36.95], [-9.45, 0.17, 36.5], [-5.8, 0.88, 36.04], [-7.46, 0.9, 35.58], [-9.1, 4.38, 35.11], [-8.09, 6.47, 34.66], [-9.74, 6.49, 34.2], [-8.75, 1.67, 33.75], [-7.72, 3.77, 33.27], [-6.74, 2.38, 32.87], [-8.39, 5.89, 32.4], [-7.38, 1.06, 31.9], [-9.03, 1.17, 31.46], [-7.99, 3.11, 31.12], [-4.57, 3.47, 41.33], [-6.23, 3.47, 41.04], [-5.25, 5.45, 40.61], [-4.24, 0.69, 40.21], [-5.88, 0.72, 39.76], [-7.54, 4.15, 39.21], [-3.88, 4.9, 38.78], [-5.53, 4.92, 38.33], [-4.53, 0.1, 37.87], [-6.17, 3.58, 37.41], [-7.81, 3.6, 36.95], [-6.81, 5.7, 36.5], [-3.16, 6.4, 36.04], [-4.81, 6.42, 35.58], [-6.45, 2.99, 35.12], [-5.44, 5.09, 34.67], [-7.09, 5.11, 34.2], [-6.09, 0.28, 33.76], [-5.08, 2.39, 33.27], [-4.08, 1.02, 32.82], [-5.72, 4.49, 32.35], [-4.75, 6.54, 31.91], [-6.41, 6.63, 31.46], [-5.35, 1.69, 31.1]], "largest_force_eV_per_A": 0.034}, "notes_on_the_results": {"warnings": ["The Fermi level has reached r²SCAN's own conduction band, whose carriers hold it back, so the barriers are less sure. The edges are read just behind the relaxed atoms.", "The joined cell has rearranged, moving an atom of S in AgCd₂GaS₄ by 2.7 Å, and another search could end elsewhere.", "The crystals have begun to react or mix, and the values include that. These atoms have lost at least half of their shortest bonds to their own crystal, and are bonded to the other: 1 S of AgCd₂GaS₄ (from Ag to B)."]}, "run_times": ["structure search with the learned potential PET-MAD and D3 (216 atoms): 987 s on 16 vCPUs (AMD EPYC).", "r²SCAN+rVV10 potentials and edges of a bulk crystal in our DFT code (16 atoms): 10 s on 16 vCPUs (AMD EPYC).", "HSE06 band edges of a bulk crystal in our DFT code (16 atoms): 14 s on 16 vCPUs (AMD EPYC).", "r²SCAN+rVV10 relaxation of a slab in our DFT code, 7 runs (96 to 216 atoms): 50 to 768 s each on 16 vCPUs (AMD EPYC).", "r²SCAN+rVV10 single point of a slab in our DFT code, 3 runs (216 atoms): 596 to 693 s each on 60 vCPUs (Intel Xeon).", "r²SCAN+rVV10 single point of a slab in our DFT code, 4 runs (96 to 120 atoms): 71 to 267 s each on 16 vCPUs (AMD EPYC)."]}